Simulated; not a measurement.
{"property": "how strain changes a point defect's energies", "host": "rhombohedral LaAlO3", "formula": "LaAlO3", "defect": "Fe on a site of Al", "symbol": "Fe_Al", "method": "Plane-wave PAW DFT, in a supercell of 160 sites with one k-point away from Γ, Gaussian smearing of 0.01 eV and no symmetry, at 0 K and without vibrations, dispersion or spin–orbit coupling. Each charge starts from its own lowest site, structure and spin, which a search of many sites, rebonded shapes and random moves had found in r²SCAN and HSE06, without strain. HSE06 relaxed the atoms to 0.005 eV/Å without strain, and to 0.01 at each strain of the series. DD-r²SCAN and r²SCAN each moved the atoms again, without strain. Each method has its own lattice and elastic constants, and its cutoff's middle is 510 eV in HSE06, 570 eV in DD-r²SCAN and 570 eV in r²SCAN. DD-r²SCAN is a dielectric-dependent global hybrid on r²SCAN, whose 22.6% of exact exchange is the inverse of r²SCAN's optical permittivity. Each relaxed cell was searched for lower electronic states, with an open shell's net spin held. A strained one starts from the unstrained structure and magnetic order, so another form may come lower under strain. Dipoles come from the stress less the perfect supercell's, averaged over the defect's own symmetry. Charged formation energies have Kumagai and Oba's correction, with r²SCAN's static permittivity and its slope in the strain. Their dipoles take the band edge's own slope, in place of the program's estimated offset.", "known_error": "Against measurements, and as a share of their mean size, HSE06 missed the volumes of 12 dopants in Si, Ge, GaAs and diamond by 20% on average, the pressure shifts of 16 levels in Si, Ge, GaAs and InP by 19%, and the traceless dipoles of 6 defects in Si and diamond by 26%, with every clear sign right. Most of those levels' shifts are largely the band's own. No other host was checked, and so no oxide or nitride.", "definitions": "Strain and stress are positive in tension. The conventional cell's a lies along x and its b in the plane of x and y, and tensors are listed as xx, yy, zz, yz, xz and xy. The elastic dipole is minus the formation energy's slope in the strain, with the atoms' chemical potentials fixed. The relaxation volume is that energy's slope in the pressure, where 1 Å³ is 6.24 meV/GPa. It's the crystal's change of volume at a fixed number of sites. An atom's listed neighbours are only its nearest, and may leave out bonds that are over about a tenth longer. A charged defect's values depend on where its electrons go, and have the Fermi level tied to the valence band's top unless they name the conduction band. Where a strain splits either edge, dipoles and slopes take its mean, while the series takes the highest valence state and the lowest conduction one. Under biaxial strain the crystal is a film on the named plane with a free face, and under uniaxial stress a bar along the named direction with free sides, both by linear elasticity. Planes or directions that are alike in HSE06 are listed apart where another method tells them apart. They may be alike only by chance. Otherwise that method's state has less symmetry, or a slight distortion was averaged away in HSE06, and then which of them is singled out is arbitrary. Slopes are for the printed orientation under each equivalent plane or direction. The series takes at each sign the one that lowers the energy most, as if the defect could turn. Each charge is oriented and turned by itself, so the difference of two charges' printed slopes needn't be a level's. The values hold only for the printed form and its copies under the host's symmetry. Any form on an unlike site or along an unlike bond wasn't strained, though it can lie close in energy and have slopes of the other sign.", "notes": ["This host's stress is far from linear in a strain of 1%, so its elastic constants, and the volumes and slopes that rest on them, are rough.", "At the charge +1: Another spin lay close in the search, so the spin is uncertain.", "By the search it can also take the charge +2, at which it wasn't strained.", "All the methods share a supercell and k-point that needn't have the host's symmetry. Where an unpaired electron has nearly equal orbitals to choose from, that can pick one or turn the dipole.", "At a biaxial strain of -2% in HSE06, the charge +1 may have changed its form, as its energy is 224 meV higher than the stresses account for.", "At some strains the program doubted the state or energy of the charge +1 (changed_orbitals).", "The series has no value for the charge +1 at a biaxial strain of -1%, since the whole supercell distorted, so the strained host may not be stable around it.", "At a biaxial strain of -2% in HSE06, the charge 0 may have changed its form, as its energy is 23 meV lower than the stresses account for.", "At some strains the program doubted the state or energy of the charge -1 (changed_orbitals).", "The series has no value for the charge -1 at a biaxial strain of -2% and a biaxial strain of -1%, since the whole supercell distorted, so the strained host may not be stable around it."], "host_crystal": {"space_group": "R-3c", "a_b_c_Å": {"HSE06": [5.359, 5.359, 13.07], "DD-r²SCAN": [5.341, 5.341, 13.046], "r²SCAN": [5.369, 5.369, 13.111]}, "volume_per_atom_Å3": {"HSE06": 10.83, "DD-r²SCAN": 10.74, "r²SCAN": 10.91}, "bulk_modulus_GPa": {"HSE06": 200, "DD-r²SCAN": 211, "r²SCAN": 200}, "elastic_constants_in_HSE06_GPa": {"C11": 333, "C12": 166, "C13": 95, "C14": 47, "C24": -47, "C33": 425, "C44": 115, "C56": 47, "C66": 83}, "band_gap_eV": {"HSE06": 5.46, "DD-r²SCAN": 6.22, "r²SCAN": 4.39}, "gap_under_pressure_meV_per_GPa": {"HSE06": -9.1, "DD-r²SCAN": -8.3, "r²SCAN": -5.9}, "dipole_to_add_per_unit_charge_for_the_conduction_band_in_HSE06_eV": [-3.9, -3.9, 2.6, 0.0, 0.0, 0.0]}, "states": [{"charge": 1, "net_spin_μB": 2, "structure_in_HSE06": {"point_group_within_0.04_Å": "-1", "in_words": "One Fe has 6 O at 1.83 to 1.89 Å, and lies on a site of Al, which in the perfect crystal has 6 neighbours at a mean 1.90 Å. The largest moments, in μB, are 1.86 on Fe.", "nearest_atoms_Å": ["Fe 0.00 0.00 0.00", "O 1.20 -0.91 1.05", "O -1.20 0.91 -1.05", "O -0.22 -1.55 -1.06", "O 0.22 1.55 1.06", "O -1.42 -0.57 1.10", "O 1.42 0.57 -1.10"]}, "Bader_charges_and_volumes_in_HSE06": "Fe +1.89 e and 6.3 Å³; the perfect host's Al +2.59 e and 3.1 Å³; the perfect host's La +2.19 e and 16.3 Å³; the perfect host's O -1.59 e and 11.6 Å³", "elastic_dipole_eV": {"HSE06": [0.5, -0.3, -0.4, 0.4, -0.5, -0.1], "DD-r²SCAN": [0.2, -0.3, -0.3, 0.4, -0.5, -0.2], "r²SCAN": [0.5, 0.5, -0.7, -0.2, -0.8, -0.4]}, "relaxation_volume_Å3": {"HSE06": -0.1, "DD-r²SCAN": -0.1, "r²SCAN": 0.1}, "relaxation_volume_with_the_Fermi_level_at_the_conduction_band_Å3": {"HSE06": -1.5, "DD-r²SCAN": -1.4, "r²SCAN": -0.9}, "slopes_of_the_formation_energy": {"meV_per_%_of_biaxial_strain": {"(0 0 1)": {"HSE06": -4, "DD-r²SCAN": -1, "r²SCAN": -13}}, "meV_per_%_of_strain_under_uniaxial_stress": {"[1 0 0]": {"HSE06": -4, "DD-r²SCAN": -1, "r²SCAN": -5}, "[1 1 0]": {"HSE06": 0, "DD-r²SCAN": 0, "r²SCAN": -1}, "[0 1 0]": {"HSE06": 2, "DD-r²SCAN": 1, "r²SCAN": -3}}}}, {"charge": 0, "net_spin_μB": 5, "structure_in_HSE06": {"point_group_within_0.04_Å": "-3", "in_words": "One Fe has 6 O at 1.97 Å, and lies on a site of Al, which in the perfect crystal has 6 neighbours at a mean 1.90 Å. The largest moments, in μB, are 4.14 on Fe, 0.12 on O, 0.12 on O and 0.12 on O.", "nearest_atoms_Å": ["Fe 0.00 0.00 0.00", "O -0.23 -1.60 -1.12", "O 1.27 -1.00 1.13", "O 0.23 1.60 1.12", "O -1.27 1.00 -1.13", "O -1.50 -0.60 1.12", "O 1.50 0.60 -1.12"]}, "Bader_charges_and_volumes_in_HSE06": "Fe +1.92 e and 6.8 Å³", "elastic_dipole_eV": {"HSE06": [8.9, 8.9, 7.4, 0.0, 0.0, 0.0], "DD-r²SCAN": [9.2, 9.2, 7.7, 0.0, 0.0, 0.0], "r²SCAN": [8.8, 8.8, 7.4, 0.0, 0.0, 0.0]}, "relaxation_volume_Å3": {"HSE06": 6.7, "DD-r²SCAN": 6.6, "r²SCAN": 6.7}, "slopes_of_the_formation_energy": {"meV_per_%_of_biaxial_strain": {"(0 0 1)": {"HSE06": -144, "DD-r²SCAN": -150, "r²SCAN": -144}}, "meV_per_%_of_strain_under_uniaxial_stress": {"[1 0 0], [1 1 0], [0 1 0]": {"HSE06": -32, "DD-r²SCAN": -35, "r²SCAN": -32}}}}, {"charge": -1, "net_spin_μB": 4, "structure_in_HSE06": {"point_group_within_0.04_Å": "-3", "in_words": "One Fe has 6 O at 2.03 to 2.05 Å, and lies on a site of Al, which in the perfect crystal has 6 neighbours at a mean 1.90 Å. The largest moments, in μB, are 3.54 on Fe.", "nearest_atoms_Å": ["Fe 0.00 0.00 0.00", "O -0.24 -1.67 -1.12", "O 1.30 -1.05 1.15", "O 0.24 1.67 1.12", "O -1.30 1.05 -1.15", "O -1.58 -0.60 1.15", "O 1.58 0.60 -1.15"]}, "Bader_charges_and_volumes_in_HSE06": "Fe +1.44 e and 7.9 Å³", "elastic_dipole_eV": {"HSE06": [15.6, 15.6, 10.0, 0.0, 0.0, 0.0], "DD-r²SCAN": [15.3, 16.4, 11.1, -0.6, -1.2, -1.3], "r²SCAN": [14.2, 15.1, 9.3, -0.5, -1.2, -1.1]}, "relaxation_volume_Å3": {"HSE06": 11.0, "DD-r²SCAN": 10.9, "r²SCAN": 10.4}, "relaxation_volume_with_the_Fermi_level_at_the_conduction_band_Å3": {"HSE06": 12.5, "DD-r²SCAN": 12.2, "r²SCAN": 11.3}, "slopes_of_the_formation_energy": {"meV_per_%_of_biaxial_strain": {"(0 0 1)": {"HSE06": -267, "DD-r²SCAN": -268, "r²SCAN": -252}}, "meV_per_%_of_strain_under_uniaxial_stress": {"[1 0 0], [1 1 0]": {"DD-r²SCAN": -57, "r²SCAN": -51}, "[0 1 0]": {"DD-r²SCAN": -76, "r²SCAN": -67}}}}], "levels": [{"transition": "(+1/0)", "above_the_valence_band_eV": {"HSE06": 1.02, "DD-r²SCAN": 1.11, "r²SCAN": 1.04}, "growth_of_its_distance_from_the_valence_band_meV_per_GPa": {"HSE06": 42, "DD-r²SCAN": 42, "r²SCAN": 41}, "growth_of_its_distance_from_the_conduction_band_meV_per_GPa": {"HSE06": -51, "DD-r²SCAN": -50, "r²SCAN": -47}}, {"transition": "(0/-1)", "above_the_valence_band_eV": {"HSE06": 3.7, "DD-r²SCAN": 4.37, "r²SCAN": 3.15}, "growth_of_its_distance_from_the_valence_band_meV_per_GPa": {"HSE06": 27, "DD-r²SCAN": 27, "r²SCAN": 23}, "growth_of_its_distance_from_the_conduction_band_meV_per_GPa": {"HSE06": -36, "DD-r²SCAN": -35, "r²SCAN": -29}}], "agreement_of_the_methods": "Each of the defect's volumes and slopes has 3 methods. Of the 14 that aren't close to zero, they agree on every sign, and their range is a median 10% of the largest size. They agree on the order of the charges' volumes.", "series_in_HSE06": {"hydrostatic_pressure": {"volume_change_%": [-1.5, 0.0, 1.5], "pressure_GPa": [3.1, 0.0, -2.89], "band_gap_eV": [5.426, 5.456, 5.486], "charge_+1": {"change_in_formation_energy_meV": [-1, 0, 0], "the_same_at_the_conduction_band_meV": [-31, 0, 30], "mean_distance_from_Fe_to_its_6_nearest_O_Å": [1.86, 1.869, 1.878]}, "charge_0": {"change_in_formation_energy_meV": [128, 0, -123], "mean_distance_from_Fe_to_its_6_nearest_O_Å": [1.96, 1.971, 1.982]}, "charge_-1": {"change_in_formation_energy_meV": [208, 0, -204], "mean_distance_from_Fe_to_its_6_nearest_O_Å": [2.019, 2.033, 2.047]}, "(+1/0)_above_the_valence_band_eV": [1.15, 1.021, 0.898], "(0/-1)_above_the_valence_band_eV": [3.779, 3.699, 3.618]}, "biaxial_strain_on_(0 0 1)": {"strain_%": [-2.0, -1.0, 0.0, 1.0, 2.0], "stress_GPa": [-9.81, -4.72, 0.0, 4.4, 8.5], "volume_change_per_unit_strain": 1.55, "band_gap_eV": [5.244, 5.36, 5.456, 5.516, 5.526], "rise_of_the_valence_top_beyond_its_mean_slope_meV": [13, 3, 0, 23, 87], "charge_+1": {"change_in_formation_energy_meV": [8, null, 0, 14, 62], "the_same_at_the_conduction_band_meV": [-204, null, 0, 74, 132], "mean_distance_from_Fe_to_its_6_nearest_O_Å": [1.851, null, 1.869, 1.879, 1.89]}, "charge_0": {"change_in_formation_energy_meV": [260, 146, 0, -142, -279], "mean_distance_from_Fe_to_its_6_nearest_O_Å": [1.948, 1.958, 1.971, 1.984, 1.997]}, "charge_-1": {"change_in_formation_energy_meV": [null, null, 0, -298, -640], "mean_distance_from_Fe_to_its_6_nearest_O_Å": [null, null, 2.033, 2.049, 2.066]}, "(+1/0)_above_the_valence_band_eV": [1.273, null, 1.021, 0.865, 0.68], "(0/-1)_above_the_valence_band_eV": [null, null, 3.699, 3.543, 3.338]}, "uniaxial_stress_along_[1 0 0]_unless_another_is_named": {"strain_%": [-1.0, 0.0, 1.0], "stress_GPa": [-2.82, 0.0, 3.0], "volume_change_per_unit_strain": 0.34, "band_gap_eV": [4.99, 5.456, 5.163], "rise_of_the_valence_top_beyond_its_mean_slope_meV": [78, 0, 32], "charge_+1": {"direction": ["[0 1 0]", null, "[1 0 0]"], "change_in_formation_energy_meV": [68, 0, 33], "the_same_at_the_conduction_band_meV": [-398, 0, -260], "mean_distance_from_Fe_to_its_6_nearest_O_Å": [1.867, 1.869, 1.872]}, "charge_0": {"change_in_formation_energy_meV": [28, 0, -36], "mean_distance_from_Fe_to_its_6_nearest_O_Å": [1.968, 1.971, 1.974]}, "charge_-1": {"change_in_formation_energy_meV": [-46, 0, -100], "mean_distance_from_Fe_to_its_6_nearest_O_Å": [2.03, 2.033, 2.037]}, "(+1/0)_above_the_valence_band_eV": [0.981, 1.021, 0.952], "(0/-1)_above_the_valence_band_eV": [3.625, 3.699, 3.635]}}, "run_times": ["HSE06 relaxation and search for lower states of the perfect supercell, in the DFT code (160 atoms): 37 s on one H200.", "HSE06 relaxation and search for lower states, in the DFT code, 4 runs (160 atoms): 32 to 93 s each on one H100.", "HSE06 relaxations and searches for lower states under strain of the perfect supercell, in the DFT code, 4 runs (160 atoms): 52 to 96 s each on one H200.", "HSE06 relaxations and searches for lower states under strain, in the DFT code, 3 runs (160 atoms): 184 to 574 s each on one H100.", "DD-r²SCAN relaxation and search for lower states of the perfect supercell, in the DFT code (160 atoms): 49 s on one H200.", "DD-r²SCAN relaxation and search for lower states, in the DFT code, 3 runs (160 atoms): 40 to 120 s each on one H100.", "r²SCAN relaxation and search for lower states of the perfect supercell, in the DFT code (160 atoms): 339 s on 8 vCPUs (AMD EPYC).", "r²SCAN relaxation and search for lower states, in the DFT code, 3 runs (160 atoms): 380 to 1,569 s each on 8 vCPUs (AMD EPYC 9755)."]}